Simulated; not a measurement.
{"formula": "Rh5Pt7", "space_group": "C2/m", "property": "magnetocrystalline anisotropy and orbital moments", "method": {"name": "r²SCAN with spin–orbit coupling, in the projected form, by second variation, summed by tetrahedra, without the spins' canting", "program": "dft", "known_error": "On 20 ferromagnetic metals in our tests, given their measured structures and orders, it had the measured easy direction for 16 and the anisotropy constant within a factor of two for 10, but another order can reverse its sign. r²SCAN has no unique form for spins that can tilt. On 60 random magnets with small cells, in the DFT code but with smearing, older PAW data and coarser k-meshes, the spin–orbit part in its multicollinear form, which we trust less, differed from the projected form's by a median of 21%, and had the other sign for 6."}, "notes": ["The anisotropy field is 2K/M, the magnetic hardness is √(K/μ₀M²), and the bound on the energy product is for a coercivity as large as that field.", "The anisotropy is for 0 K, and includes the dipolar energy. We haven't tested the orbital moments against measurements.", "An element's sites are numbered as they come in the structure.", "The remaining notes are on the crystal's structure and ground state.", "The magnetic orders were compared without spin–orbit coupling, which is strong on Rh, and can change which is lowest.", "r²SCAN can give a metal moments that are too large, or that the real one lacks, and can choose the wrong order."], "caution": "Some of these results are doubtful; see the notes after them.", "values": {"anisotropy_constant_MJ_per_m3": 1.15, "anisotropy_energy_meV_per_magnetic_atom": 0.25, "easy_axis": "[1 0 0.30]", "hard_axis": "[0.18 0 1]", "direction_is_clear_of_the_k_point_error": true, "anisotropy_field_T": 7.1, "magnetic_hardness_parameter": 2.96, "bound_on_the_energy_product_kJ_per_m3": 33, "spin_magnetisation_T": 0.41, "orbital_moments_μB": {"spins along [1 0 0.30]": {"Rh1": 0.03, "Rh2": 0.023, "Rh3": 0.041, "Pt1": 0.072, "Pt2": 0.06, "Pt3": 0.059, "Pt4": 0.064}, "spins along b": {"Rh1": 0.044, "Rh2": 0.04, "Rh3": 0.05, "Pt1": 0.066, "Pt2": 0.058, "Pt3": 0.056, "Pt4": 0.063}}}, "structure": {"cell": {"a": 11.68, "b": 3.892, "c": 8.687, "beta": 116.53}, "sites": [["Rh", "2a", 0, 0, 0], ["Rh", "4i", 0.0821, 0, 0.7478], ["Rh", "4i", 0.1677, 0, 0.4999], ["Pt", "2d", 0, 0.5, 0.5], ["Pt", "4i", 0.2515, 0, 0.2522], ["Pt", "4i", 0.3351, 0, 0.0004], ["Pt", "4i", 0.4173, 0, 0.7473]], "relaxed_in": "r²SCAN", "starting_structure": "a guess, made by putting other elements into another crystal's structure, and relaxing or resizing it with learned potentials"}, "ground_state": {"method": "r²SCAN", "program": "dft", "energy_above_hull_meV_per_atom": 3, "magnetic_order": "ferromagnetic"}, "notes_on_the_results": {"notes": ["Spin–orbit coupling is added to the collinear state by second variation. In r²SCAN the spin moments within atomic spheres are Rh1 0.73, Rh2 0.81, Rh3 0.83, Pt1 0.36, Pt2 0.34, Pt3 0.30, Pt4 0.36 μB. The magnetic atoms are taken to be those of Rh1, Rh2 and Rh3.", "The easiest direction is [1 0 0.30]. Spins along b cost 0.253 meV per magnetic atom more, and along [0.18 0 1], the hardest, 0.318. The barrier between the first two is K = 1.15 MJ/m³, to within about 0.33 from the k-points and how they are summed.", "In meV per magnetic atom, the energy along b less that along [1 0 0.30] is made of +0.105 from spin–orbit coupling in second variation with smearing, +0.147 from removing the smearing and +0.000 from the dipolar fields between the atoms (without a sample's shape). Half the change in each element's spin–orbit energy is Rh −0.233, Pt +0.675. That splits what two elements cause together equally between them, and would add up to the first part if second order were exact. Here the shares add up to +0.441, which is far from it, so they are at best a rough guide to which element causes the anisotropy.", "Orbital moments are means over a site's atoms, projected on orthogonalised (Löwdin) atomic orbitals, in second variation, and positive where parallel to the atom's spin.", "The elements' parts add up to far more than the first part, as second order isn't enough, so second variation may be far off a self-consistent result.", "The dipolar part is summed over the spin density of the run without spin–orbit coupling. It leaves out each atom's field on itself, taking an atom to be all the points that lie nearest to it.", "In its projected form, r²SCAN sees the spin density only along the direction that is being tested, so a tilt of the spins away from that direction has no exchange field. Symmetry lets the spins cant when they lie along some of these directions. The projected form leaves out the energy of that canting, which can exceed the whole anisotropy, and reverse its sign.", "By the DFT code's own check, second variation's spin–orbit part may be off even in sign, through terms of higher order in the coupling or too coarse a k-mesh.", "The finest k-mesh has 6,480 points. The directions' energies are summed on it by tetrahedra, which have no smearing but converge more slowly with the k-mesh. The density, the spin and orbital moments and the elements' shares have a Gaussian smearing of 0.1 eV. The PAW data and the cutoff, of 627 eV, are the defaults of the DFT code."]}, "run_times": {"this_property": ["r²SCAN single point (12 atoms, 240 k-points, spin-polarised): 87 s on 8 vCPUs (Intel Xeon).", "NumPy and SciPy, dipolar sum over the spin density: 5 s on 8 vCPUs (Intel Xeon).", "r²SCAN single point with force-theorem magnetic anisotropy, continued from the converged state, 2 runs (12 atoms, 240 k-points, spin-polarised): 14 min (1,920-point k-mesh for the non-self-consistent bands) and 31 min (6,480-point k-mesh for the non-self-consistent bands) on 8 vCPUs (Intel Xeon).", "Together these used 6.2 vCPU-hours."]}}